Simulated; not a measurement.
{"formula": "Mg5Ge3", "space_group": "I4/mcm", "property": "phonon-limited electrical resistivity", "method": {"name": "An attempt at harmonic phonons and their coupling to the electrons by linear response in r²SCAN, without spin–orbit coupling", "program": "dft", "known_error": "In our tests, several metals that have been made had an imaginary phonon in PBEsol, and of the 48 that didn't, three had one in r²SCAN."}, "structure": {"cell": {"a": 6.828, "c": 13.673}, "sites": [["Mg", "4c", 0, 0, 0], ["Mg", "16l", 0.1739, 0.6739, 0.148], ["Ge", "4a", 0, 0, 0.25], ["Ge", "8h", 0.3715, 0.8715, 0]], "relaxed_in": "r²SCAN", "starting_structure": "a guess, made by putting other elements into another crystal's structure, and relaxing or resizing it with learned potentials"}, "values": {"resistivity_300K_microohm_cm": null}, "ground_state": {"method": "r²SCAN", "program": "dft", "energy_above_hull_meV_per_atom": 147, "magnetic_order": "none"}, "notes_on_the_results": {"notes": ["No value is given. In r²SCAN it has an imaginary harmonic phonon, of 6.0i meV at q = (0.33, 0, 1) in the reciprocal axes of the cell that is given. The crystal may distort, or be held by its atoms' own motion, or the functional may be wrong. In that phonon, Mg has 89% of the atoms' mean square displacement and Ge 11%. That displacement is 76% along c and 24% in the plane of a and b. Of the mean square motion between Mg and its nearest neighbours (Ge), 4% is along the bonds and the rest across them."]}, "run_times": {"this_property": ["r²SCAN single point, 2 runs (16 atoms): 14 s (32 k-points) and 29 s (288 k-points) on 4 vCPUs (Intel Xeon).", "r²SCAN relaxation (16 atoms, 147 k-points, 2 steps): 10 s on 16 vCPUs (Intel Xeon).", "r²SCAN DFPT electron–phonon coupling with its ground state, Boltzmann resistivity and Eliashberg equations, stopped early after an imaginary phonon (16 atoms, 72 k-points, 9-point q-mesh): 3.9 min on 60 vCPUs (Intel Xeon).", "Together these used 4.0 vCPU-hours."]}}